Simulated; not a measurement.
{"series": "Adsorption of NHx on aminated monoclinic HfO₂(001), with 3.8 bridging NH₂ and 3.8 bridging OH per nm²", "what_changes": "the number of H", "about": "These values are gathered from the members' own records, and the series may have further members that aren't given here. A pair of members is compared in the methods that have both. The methods disagree on it if two put it in opposite orders, each by more than any stated margin, and it's otherwise too close to tell if one is within that margin. Signs are counted likewise. A percentage is null where the mean size is within the margin. Agreement between methods doesn't show that they're right.", "quantities": [{"quantity": "adsorption energy, in eV", "methods_and_checks": ["Plane-wave PAW DFT, with one adsorbate in a periodic slab's cell. A learned potential proposed the poses, r²SCAN+rVV10 relaxed the best, and the other functionals took its lowest structure, which they relaxed again on metals and left as it was elsewhere, so another form may be lower in them. Each value is for the lowest structure found in which the adsorbate stays whole, counted from the clean slab and the free adsorbate, and is negative for binding. A member that reacted in every start, or in effect in its lowest structure, is missing. Reactions weren't searched for and no barrier was calculated, so a member with no remark on a lower product may be only metastable too. Members can also differ in their cell, as each one's coverage shows, and unlike surfaces in their slab's thickness and in how fully they're ended."], "members": [{"member": "N", "note": "0.9 per nm²; N bonded to the surface's Hf at 2.13 Å, hydrogen-bonded, with 1 Hf–O and 1 O–H bonds of the slab opened, reaching below the outermost atoms; counted from a metastable form of the clean slab; the search also met a lower product of a reaction, at -2.76 eV in r²SCAN+rVV10; its class is unchecked against measurements", "r²SCAN+rVV10": -1.57, "rev-vdW-DF2": -1.91, "RPBE-D3": -1.66, "HSE06-D3": -1.64, "ωB97M-V": -1.43}, {"member": "NH2", "note": "0.9 per nm²; N bonded to the surface's Hf at 2.25 Å; counted from a metastable form of the clean slab; its class is unchecked against measurements", "r²SCAN+rVV10": -1.07, "rev-vdW-DF2": -1.14, "RPBE-D3": -0.97, "HSE06-D3": -0.89, "ωB97M-V": -0.85}, {"member": "NH3", "note": "0.9 per nm²; N bonded to the surface's Hf at 2.42 Å, hydrogen-bonded; counted from a metastable form of the clean slab; its class is unchecked against measurements", "r²SCAN+rVV10": -0.96, "rev-vdW-DF2": -0.81, "RPBE-D3": -0.76, "HSE06-D3": -0.91, "ωB97M-V": -0.97}], "agreement": {"margin": 0.05, "all methods": {"on_each_member's_sign": {"agree": 3, "disagree": 0}, "on_each_pair's_order": {"agree": 2, "disagree": 1}}, "rev-vdW-DF2 against r²SCAN+rVV10": {"on_each_member's_sign": {"agree": 3, "disagree": 0}, "on_each_pair's_order": {"agree": 3, "disagree": 0}, "mean_difference": -0.0867, "mean_absolute_difference_as_percent_of_the_mean_size": 15.6, "mean_absolute_difference_in_changes_between_members_as_percent_of_their_mean_size": 80.3}, "RPBE-D3 against r²SCAN+rVV10": {"on_each_member's_sign": {"agree": 3, "disagree": 0}, "on_each_pair's_order": {"agree": 3, "disagree": 0}, "mean_difference": 0.07, "mean_absolute_difference_as_percent_of_the_mean_size": 10.8, "mean_absolute_difference_in_changes_between_members_as_percent_of_their_mean_size": 47.5}, "HSE06-D3 against r²SCAN+rVV10": {"on_each_member's_sign": {"agree": 3, "disagree": 0}, "on_each_pair's_order": {"agree": 2, "disagree": 0, "too_close_to_tell": 1}, "mean_difference": 0.0533, "mean_absolute_difference_as_percent_of_the_mean_size": 8.3, "mean_absolute_difference_in_changes_between_members_as_percent_of_their_mean_size": 41.0}, "ωB97M-V against r²SCAN+rVV10": {"on_each_member's_sign": {"agree": 3, "disagree": 0}, "on_each_pair's_order": {"agree": 2, "disagree": 1}, "mean_difference": 0.117, "mean_absolute_difference_as_percent_of_the_mean_size": 10.3, "mean_absolute_difference_in_changes_between_members_as_percent_of_their_mean_size": 37.7}}}]}